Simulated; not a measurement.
{"material": "F-43m GaN(100) on I4/mmm Ca₄P₂O(001)", "family": "junctions of semiconductors and insulators", "design": {"substrate": "Ca4P2O", "film": "GaN F-43m", "fit": 1}, "method": "One abrupt interface between two stoichiometric slabs in vacuum, at 0 K, with the film strained to the substrate. Indices are on the axes of each space group's standard setting. Each crystal was relaxed beforehand in r²SCAN+rVV10 in VASP. The learned potential PET-MAD ranked its faces and endings, and with D3 chose the arrangement, and but for magnetic metals and some other magnets set the film's thinning and inner displacements and each slab's far face, which DFT holds as they are. r²SCAN+rVV10 in our DFT code (PAW, 480 eV, dipole correction) relaxed up to 6 Å on each side of the interface, and the same atoms of each slab alone, for up to three pairs of endings. The values are those of the pair with the highest work of separation less the cost of its two cuts, which is the potential's less what the bare slabs gain in DFT. Band edges are those of the unstrained bulk crystals in HSE06, plus any spin–orbit shift from r²SCAN in VASP, lined up by the atoms' potentials in each slab's middle, and followed to the interface along any field there.", "check_against_measurements": {"summary": "The valence offsets were compared with published measurements on 103 pairs, whatever face was measured, and the conduction offsets on 40, many of them derived from measured gaps. They were 0.91 and 0.93 eV off (root mean square). Half of the valence offsets were within 0.38 eV, but 19 missed by over 1 eV, and the worst by 3.9 eV. Sorted afterwards, those with a face that is said to be made neutral by a partly filled plane, or with a warning of a field, did no better than predicting no change, and those with a gap of over 6 eV were about 1.2 eV off. The work and the dipole are unchecked. About a fifth of the library was added after this comparison: most of its magnets, ordered alloys and semimetals, every crystal of over 24 atoms, and those with Pr, Nd or a noble gas.", "properties": {"valence offset": {"bar": "missed, with a mean error in a change of 0.92 eV, against a bar of 0.35 and 1.76 for predicting no change", "least_change_taken_as_resolved": "0.95 eV"}, "conduction offset": {"bar": "missed, with a mean error in a change of 0.70 eV, against a bar of 0.35 and 1.42 for predicting no change", "least_change_taken_as_resolved": "0.95 eV"}}}, "known_limit": "Our DFT code often warns that a k-mesh, which is shifted off Γ, lacks the crystal's symmetry. For 107 bulk crystals with that warning, the HSE06 gaps were within 0.1 eV of VASP's. Its effect on the slabs is untested.", "warnings": ["Nothing tests how far the two crystals would react in time, or whether this interface could be grown. Other faces, endings or oxygen contents can give very different values."], "caution": "Some of these results are doubtful; see the notes after them.", "substrate": {"formula": "Ca4P2O", "space_group": "I4/mmm", "lattice_lengths_A": [4.483, 4.483, 15.008], "face": "(001)", "cells_in_the_ending": 1, "outer_planes_before_relaxing": "Ca, P at 0.6 Å, Ca₂O at 2.6 Å", "on_the_relaxed_bare_face": "each element's outermost atom lies at a depth of 0.0 Å for Ca, 0.4 Å for P and 2.5 Å for O", "hse06_gap_eV": 2.04, "r2scan_rvv10_gap_without_spin_orbit_coupling_eV": 1.58, "spin_orbit_coupling_included": false, "bare_ionisation_energy_eV": 3.95, "bare_electron_affinity_eV": 1.91}, "film": {"formula": "GaN", "space_group": "F-43m", "lattice_lengths_A": [4.497, 4.497, 4.497], "face": "(100)", "cells_in_the_ending": 2, "outer_planes_before_relaxing": "Ga, N₂ at 1.1 Å, Ga₂ at 2.2 Å", "on_the_relaxed_bare_face": "each element's outermost atom lies at a depth of 0.0 Å for Ga and 0.6 Å for N", "note": "The lattice lengths are the unstrained crystal's, and the bare levels the strained film's.", "hse06_gap_eV": 3.0, "r2scan_rvv10_gap_without_spin_orbit_coupling_eV": 2.14, "spin_orbit_coupling_included": true, "bare_ionisation_energy_eV": 5.42, "bare_electron_affinity_eV": 2.42}, "fit": "2 cells of GaN(100) on 1 of Ca₄P₂O(001), with [001] along [010], in 20.1 Å² and 57 atoms; the film is strained by −0.3% and −0.3% in the plane and +0.4% along its normal", "values": {"valence_offset_eV": -1.2, "conduction_offset_eV": -0.24, "work_of_separation_J_per_m2": 3.25, "shortest_distance_across_A": 2.24, "interface_dipole_eV": 0.27, "alignment": "staggered (type II), with the lower conduction edge in GaN and the higher valence edge in Ca₄P₂O"}, "standard_errors": {}, "definitions": {"valence_offset_eV": "The film's valence edge less the substrate's.", "conduction_offset_eV": "The film's conduction edge less the substrate's.", "work_of_separation_J_per_m2": "The energy to part the interface into two relaxed slabs, with the film still strained.", "shortest_distance_across_A": "The shortest distance between an atom of the substrate and one of the film.", "interface_dipole_eV": "How far joining raises the film's levels against the substrate's, from where a common vacuum level puts them."}, "search": ["the learned potential PET-MAD, with D3's dispersion, relaxed 32 placings of 2 pairs of endings, and has a work of separation of 3.36 J/m² for this one", "Ca₄P₂O ends, before relaxing and in one cell of its face, in Ca, P at 0.6 Å, Ca₂O at 2.6 Å", "GaN(100) is made neutral by a partly filled outer plane, and ends, before relaxing and in 2 cells of its face, in Ga, N₂ at 1.1 Å, Ga₂ at 2.2 Å"], "other_endings": ["in the same DFT with GaN ending in N, Ga₂ at 1.1 Å, N₂ at 2.2 Å, which ranks 1.20 J/m² behind: valence offset −0.09 eV, conduction offset +0.88 eV, dipole +5.21 eV and work of separation 2.41 J/m², with a bare ionisation energy of 9.24 eV for GaN and N–P nearest across (its joined cell's furthest atom, of Ca, moved 0.30 Å; less sure, for states deep in a bare slab's gap)"], "bonding": "shortest distance across 2.24 Å (Ga–P, the film's atom first); contacts within 1.17 times their covalent radii and 0.7 Å of both atoms' shortest: Ga–P 5.0 per nm² at 2.24 Å, N–Ca 10.0 per nm² at 2.37 Å", "structure": {"cell_A": [[4.483, 0.0, 0.0], [0.0, 4.483, 0.0], [0.0, 0.0, 56.0]], "symbols": "Ca P Ca Ca O P Ca Ca P Ca Ca O P Ca Ca P Ca Ca O P Ca Ga N N Ga Ga N N Ga Ga N N Ga Ga N N Ga Ga N N Ga Ga N N Ga Ga N N Ga Ga N N Ga Ga N N Ga", "substrate_atoms": 21, "positions_from_the_learned_potential_A": [[0.0, 0.01, 7.42], [2.24, 2.24, 7.87], [2.24, 4.48, 9.93], [4.48, 2.24, 9.94], [4.48, 4.48, 9.89], [2.24, 2.24, 11.99], [4.48, 4.48, 12.55], [2.24, 2.24, 14.86], [0.0, 0.0, 15.42], [0.0, 2.24, 17.46], [2.24, 0.0, 17.46], [2.24, 2.24, 17.46], [0.0, 0.0, 19.5], [2.24, 2.24, 20.06], [0.0, 0.0, 22.36], [2.24, 2.24, 22.92], [2.24, 0.01, 24.93], [0.01, 2.24, 24.93], [4.48, 4.48, 24.73], [2.29, 2.29, 26.88], [4.23, 4.24, 28.2], [4.13, 1.9, 48.58], [0.82, 3.08, 48.01], [2.95, 0.72, 48.01], [4.13, 4.14, 46.87], [1.89, 1.91, 46.87], [0.77, 0.78, 45.74], [3.01, 3.03, 45.74], [4.13, 1.9, 44.62], [1.89, 4.15, 44.62], [0.77, 3.02, 43.5], [3.01, 0.78, 43.5], [4.13, 4.15, 42.37], [1.89, 1.9, 42.37], [0.77, 0.78, 41.24], [3.01, 3.02, 41.24], [4.13, 1.9, 40.11], [1.89, 4.15, 40.11], [0.77, 3.02, 38.98], [3.01, 0.78, 38.98], [4.13, 4.15, 37.85], [1.89, 1.9, 37.85], [0.77, 0.78, 36.73], [3.01, 3.02, 36.73], [4.13, 1.9, 35.6], [1.89, 4.15, 35.6], [0.77, 3.02, 34.47], [3.01, 0.78, 34.47], [4.13, 4.14, 33.35], [1.89, 1.91, 33.36], [0.77, 0.78, 32.23], [3.01, 3.02, 32.22], [4.15, 1.9, 31.11], [1.9, 4.15, 31.11], [0.74, 3.04, 29.96], [3.04, 0.75, 29.96], [1.99, 2.0, 29.08]], "relaxed_positions_A": [[0.0, 0.01, 7.42], [2.24, 2.24, 7.87], [2.24, 4.48, 9.93], [4.48, 2.24, 9.94], [4.48, 4.48, 9.89], [2.24, 2.24, 11.99], [4.48, 4.48, 12.55], [2.24, 2.24, 14.86], [0.0, 0.0, 15.42], [0.0, 2.24, 17.46], [2.24, 0.0, 17.46], [2.24, 2.24, 17.46], [0.0, 0.0, 19.5], [2.24, 2.24, 20.06], [0.0, 0.0, 22.36], [2.24, 2.24, 22.92], [2.24, 0.01, 24.91], [0.01, 2.24, 24.91], [4.48, 4.48, 24.73], [2.28, 2.28, 26.88], [4.25, 4.26, 28.19], [4.13, 1.9, 48.59], [0.83, 3.08, 48.03], [2.95, 0.72, 48.03], [4.13, 4.14, 46.89], [1.89, 1.9, 46.89], [0.78, 0.78, 45.76], [3.01, 3.02, 45.76], [4.13, 1.9, 44.64], [1.89, 4.14, 44.64], [0.77, 3.02, 43.52], [3.01, 0.78, 43.52], [4.13, 4.14, 42.39], [1.89, 1.9, 42.39], [0.77, 0.78, 41.26], [3.01, 3.02, 41.26], [4.13, 1.9, 40.13], [1.89, 4.14, 40.13], [0.77, 3.02, 39.0], [3.01, 0.78, 39.0], [4.13, 4.14, 37.87], [1.89, 1.9, 37.87], [0.77, 0.78, 36.74], [3.01, 3.02, 36.74], [4.13, 1.9, 35.61], [1.89, 4.14, 35.61], [0.77, 3.02, 34.49], [3.01, 0.78, 34.49], [4.13, 4.14, 33.37], [1.89, 1.9, 33.37], [0.77, 0.78, 32.25], [3.01, 3.02, 32.24], [4.14, 1.9, 31.12], [1.89, 4.15, 31.12], [0.74, 3.04, 29.98], [3.04, 0.75, 29.98], [2.0, 2.0, 29.09]], "largest_force_eV_per_A": 0.037}, "notes_on_the_results": {"warnings": ["GaN's bare levels, and so the dipole, are those of its partly filled plane, and may be far from a real surface's. So may the line-up, where the crystals hardly bond.", "The crystals have begun to react or mix, and the values include that. These atoms have lost at least half of their shortest bonds to their own crystal, and are bonded to the other: 1 Ca of Ca₄P₂O (from O to N)."]}, "run_times": ["structure search with the learned potential PET-MAD and D3 (57 atoms): 169 s on 16 vCPUs (Intel Xeon).", "r²SCAN+rVV10 potentials and edges of a bulk crystal in our DFT code, 2 runs (2 to 7 atoms): 5 to 6 s each on 16 vCPUs (AMD EPYC).", "HSE06 band edges of a bulk crystal in our DFT code, 2 runs (2 to 7 atoms): 4 to 6 s each on 16 vCPUs (AMD EPYC).", "r²SCAN+rVV10 relaxation of a slab in our DFT code, 5 runs (21 to 57 atoms): 14 to 195 s each on 16 vCPUs (AMD EPYC, Intel Xeon).", "r²SCAN+rVV10 single point of a slab in our DFT code, 5 runs (21 to 57 atoms): 16 to 118 s each on 16 vCPUs (AMD EPYC, Intel Xeon)."]}